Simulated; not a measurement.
{"capacitor": "A film of polar (Pca2₁) Hf₀.₅Zr₀.₅O₂ (001), 8 cation planes thick, at the polar bulk's lattice, between V(110) electrodes, polarised upwards, with one O moved from the film's outermost layer into the electrode at the top face", "model": "It's a periodic stack at 0 K, which starts as one domain with abrupt, coherent interfaces, though the search may move their outermost anions. One slab of the electrode joins the film's top to the next image's bottom, which shorts the capacitor. The cell's area is 79.2 Å², each plane has 6 of the film's cations, and the electrodes are strained onto it. The alloy is one ordered arrangement, with the same composition in every layer, so its gap can differ from a random alloy's. Unless a change is named, the film starts stoichiometric, with each face ending in half of a plane of O, one for each outermost cation. Polarisation is counted from the cubic fluorite's, with every O kept between its two planes of cations.", "method": "Plane-wave PAW DFT in VASP 6.6.1 at 520 eV, with 2 irreducible k-points, Gaussian smearing of 0.15 eV and no spin. For each face the learned potential PET-MAD proposed structures, from a basin-hopping search of the registry and the outermost atoms' places, at one orientation of the electrode. Where it found several low ones, they were ranked by three DFT steps each, in a film of 6 cation planes whose middle was held as in the bulk. The whole stack's atoms and its third cell vector were then relaxed in r²SCAN+rVV10, with PET-MAD proposing the steps. Every other method is a single point on that structure. In that relaxed stack PET-MAD tried 18 anions to take and 24 places for the atom. After three DFT steps its best starts had 0.00 eV, 0.32 eV and 0.45 eV over the one that was relaxed in r²SCAN+rVV10, as a neutral cell. The defect repeats every 79 Å² (1.3×10¹⁴ cm⁻²), with its nearest image 5.2 Å away. A defect can trade electrons with the electrodes, and a charged one is then a sheet of charge, which can cost more than a dilute one would. No atom enters or leaves the cell. Where atoms took each other's sites, the defect is given where it ended. The emptied site is carried with the cation planes beside it. The bands' shifts are those of the electrostatic potential at the cations. A barrier is the distance from the Fermi level to the film's band edge, extrapolated to its outermost cations along the straight line of the electrostatic potential at its middle's atoms, whose slope is the field. In a polar (001) fluorite that line is fitted with a tail from each face, which falls to 31% a plane, so its field is the one that the middle would have without the faces' distortions. r²SCAN+rVV10's edges are those of a crystal that repeats the film's middle, on a Γ-centred mesh and without spin–orbit coupling. A layer's offset is null where it lacks a fifth or more of the bulk's anions. The outermost layer has the O on both sides of the outermost cations.", "known_errors": "Against measurements of which electrode takes more oxygen from Hf₀.₅Zr₀.₅O₂, three of four pairs are in the right order, which just misses our mark. TiN rightly comes before RuO₂, Mo and Pt, but W wrongly comes after Pt, by 0.3 eV (9%). Faces of nearly the same energy can have very different barriers, and the search can miss a lower one. Between HfO₂, Hf₀.₅Zr₀.₅O₂ and ZrO₂ on one electrode, beyond the usual shift between those films, 30% of the barriers differed by over 0.25 eV (14% of their mean), and the worst by 2.5 eV, which can reverse the change on switching. So such a difference may come from the face that was found, and not from the film or electrode.", "numerical_checks": "The relaxation took 6 DFT points, and left a largest force of 0.022 eV/Å. A single point with spin ended with moments of up to 1.07 µB, on V, and an energy 0.255 eV a cell lower.", "the_film's_bulk": {"lattice": "stress-free", "atoms_in_its_cell": 12, "that_cell's_r²SCAN+rVV10_edges_A": [5.245, 5.035, 5.057], "angles_deg": [90.0, 90.0, 90.0], "gaps_eV": {"r²SCAN+rVV10": 4.59, "PBEsol": 4.03, "LDA": 3.97, "RPBE": 4.14, "TASK": 5.33, "HSE06": 5.75}, "the_polar_phase's_r²SCAN+rVV10_polarisation_across_the_film_uC_per_cm2": 54.7, "its_PBEsol_optical_permittivity": 5.22}, "the_electrodes": {"crystal": "bcc V", "face": "V(110)", "r²SCAN+rVV10_bulk_a_b_c_A": [2.979, 2.979, 2.979], "principal_strains_to_fit_the_film_percent": [3.5, 1.7], "atomic_planes": 5, "atoms_in_its_first_plane": {"V": 12}}, "energy_to_make_it_eV": {"r²SCAN+rVV10": 0.44, "PBEsol": 0.28, "LDA": 0.15, "RPBE": 0.6, "the_methods_agree_in_sign": "yes", "PBEsol_on_a_finer_k-mesh": 0.26, "r²SCAN+rVV10_with_spin": 0.54}, "without_the_defect": {"outcome": "It stays polar, with 92% of the bulk's polarisation across its middle.", "r²SCAN+rVV10_barriers_at_the_bottom_and_top_eV": {"for_electrons": [1.07, 0.6], "for_holes": [3.53, 4.0]}, "r²SCAN+rVV10_upward_field_MV_per_cm": -2.7}, "r²SCAN+rVV10_surroundings": {"the_emptied_site": {"height_above_the_bottom_cation_plane_A": 18.82, "its_nearest_atoms_before_A": "V 1.99; Hf 2.04; V 2.06; V 2.12; Zr 2.30; O 2.52; O 2.70; O 2.73", "and_after_A": "V 1.50; Hf 1.98; V 2.20; V 2.24; O 2.28; Zr 2.50; O 2.65"}, "the_moved_or_added_atom": {"height_above_the_bottom_cation_plane_A": 22.08, "its_nearest_atoms_A": "V 1.91; V 1.92; V 2.02; V 2.04; V 2.05; V 2.09", "Bader_charge_e": -1.39, "depth_past_the_electrode's_first_plane_of_metal_A": 2.04}, "electrons_that_the_electrode's_own_atoms_gain_at_the_bottom_and_top_by_Bader": [-0.24, -0.32], "cation_planes_from_the_bottom": {"height_A": [0.0, 2.5, 5.03, 7.57, 10.1, 12.63, 15.18, 17.58], "cations'_offset_above_their_layer's_anions_A": [null, 0.26, 0.27, 0.27, 0.27, 0.27, 0.26, null], "that_offset_in_the_bulk_A": [0.29, 0.29, 0.29, 0.29, 0.29, 0.29, 0.29, 0.29], "states_at_the_Fermi_level_per_eV_and_cation": [0.15, 0.011, 0.0009, 0.00015, 0.00047, 0.005, 0.037, 0.33], "cations'_mean_Bader_charge_e": [2.35, 2.67, 2.67, 2.67, 2.67, 2.67, 2.65, 1.99], "that_offset_without_the_defect_A": [null, 0.26, 0.27, 0.27, 0.27, 0.27, 0.27, null], "the_defect's_shift_of_the_bands_against_the_Fermi_level_eV": [0.0, -0.01, -0.02, -0.02, -0.02, -0.01, 0.02, 0.07]}}, "r²SCAN+rVV10_structure": {"formula": "O96Hf24Zr24V60", "cell_A": [[5.245, 0.0, 0.0], [0.005, 15.105, 0.0], [-2.194, 0.603, 30.888]], "only_these_atoms_are_printed": "those within 4.5 Å of the defect", "the_emptied_site_x_y_z_A": [4.04, 11.66, 18.82], "atoms_x_y_z_A": "Hf 5.07 9.94 15.19; Zr 2.51 12.75 15.19; O 1.11 11.40 15.98; O 3.79 11.36 16.21; O 3.85 8.73 16.44; O 3.90 13.88 16.44; O 1.24 8.93 16.46; O 1.26 13.89 16.46; Hf 5.20 12.54 17.49; Zr 2.53 10.17 17.51; Zr 2.55 0.11 17.63; Hf 0.02 7.77 17.77; O 4.40 6.01 18.11; O 1.79 11.88 18.53; V 2.18 8.39 19.90; V 0.57 10.94 19.91; V 1.69 13.36 19.92; V 3.27 11.06 19.95; V 4.27 5.72 19.99; V 5.12 0.70 19.99; V 3.61 3.25 20.04; V 1.01 3.26 20.07; V 4.33 13.49 20.08; V 1.70 5.80 20.12; V 4.81 8.68 20.26; V 2.48 12.20 21.98; V 3.10 7.36 22.00; V 5.12 12.19 22.00; V 4.15 9.76 22.07; V 0.62 7.10 22.08; O 4.27 5.85 22.08; V 3.46 14.67 22.11; V 2.67 4.57 22.11; V 0.16 4.31 22.12; V 4.37 2.02 22.13; V 4.26 5.87 24.11; V 2.46 8.38 24.13; V 5.11 8.39 24.14; V 1.65 5.87 24.16; V 3.46 3.31 24.21; V 0.85 3.31 24.23; V 5.08 4.64 26.18; V 3.36 7.13 26.19"}, "run_times": ["r²SCAN+rVV10 relaxation of the film's bulk crystal in VASP (12 atoms): 974 s on 32 vCPUs (AMD EPYC).", "r²SCAN+rVV10, PBEsol, LDA, RPBE, TASK band edges of the film's bulk crystal in VASP (12 atoms): 110 s on 32 vCPUs (AMD EPYC).", "HSE06 band edges of the film's bulk crystal in VASP (12 atoms): 2,856 s on 32 vCPUs (AMD EPYC).", "r²SCAN+rVV10 Berry phases and PBEsol optical permittivity of the film's bulk crystal in VASP (12 atoms): 1,084 s on 32 vCPUs (AMD EPYC).", "r²SCAN+rVV10 relaxation of an electrode's bulk crystal in VASP (2 atoms): 310 s on 16 vCPUs (AMD EPYC).", "search for an interface's structure with the learned potential PET-MAD, 2 runs (132 atoms): 405 to 680 s each on 32 vCPUs (Intel Xeon).", "first relaxation of a capacitor with the learned potential PET-MAD, 8 runs (168 to 204 atoms): 17 to 30 s each on 8 vCPUs (AMD EPYC, Intel Xeon).", "r²SCAN+rVV10 relaxation of a capacitor in VASP, with steps from PET-MAD, 13 runs (168 to 204 atoms): 2,235 to 9,378 s each on 32 vCPUs (AMD EPYC, Intel Xeon).", "search for a defect's site with the learned potential PET-MAD (204 atoms): 341 s on 32 vCPUs (AMD EPYC).", "r²SCAN+rVV10 single point of a capacitor in VASP, with Bader charges by critic2, 2 runs (204 atoms): 1,742 to 1,909 s each on 32 vCPUs (AMD EPYC, Intel Xeon).", "PBEsol, LDA, RPBE single points of a capacitor in VASP, 2 runs (204 atoms): 2,370 to 2,525 s each on 32 vCPUs (AMD EPYC, Intel Xeon).", "PBEsol single point of a capacitor in VASP, 2 runs (204 atoms): 1,455 to 1,693 s each on 32 vCPUs (AMD EPYC).", "r²SCAN+rVV10 single point of a capacitor with spin in VASP, 2 runs (204 atoms): 6,714 to 18,824 s each on 32 vCPUs (Intel Xeon).", "single points of a capacitor in VASP, with no result: 2,976 s on 32 vCPUs (AMD EPYC).", "r²SCAN+rVV10 band edges and Berry phase of a crystal that repeats the film's middle in VASP (12 atoms): 139 s on 32 vCPUs (AMD EPYC)."]}